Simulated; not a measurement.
{"property": "ideal shear strength", "host": "CuBe", "host_structure": "B2", "load": "shear on (1 1 0) along [1 -1 1]", "series": ["Ideal strengths of B2 CuBe", "The ideal strength of B2 crystals in shear on (1 1 0) along [1 -1 1]"], "definition": "The crystal's (1 1 0) planes, whose normal is z, are sheared evenly towards [1 -1 1], which is x, with its atoms and the other five stresses relaxed. The ideal strength is the first peak of the true stress against the engineering strain, along a path that keeps the cell's periodicity and the symmetry that the load leaves. It is an upper bound for a crystal with no defects, and real ones usually fail far below it.", "method": "r²SCAN, PBEsol and RPBE each relaxed the crystal and followed its own path, in VASP 6.6.1 (a patched build), in a cell of 2 atoms with 8,192 k-points and Methfessel–Paxton smearing of 0.2 eV. All values are from plane waves to 600 eV and the PAW datasets Cu_GW and Be. Stresses were corrected for the basis's Pulay stress. An optimiser of ours relaxed whatever the load's symmetry leaves free, until what was left should change the stress by about 1% or 0.02 GPa, though a point, even the peak, can be some 6% high where the crystal is about to give way. The highest point was then nudged, within that symmetry, and relaxed again more tightly. A fall of under 2% or 0.12 GPa isn't counted as a peak. The peak is the highest calculated point, so its strain can be off by half a step, and its stress can be about 2% low. The runs had no spin. r²SCAN's path was tested near its highest stress, and further back if it was unstable there. The test took the phonons by finite displacements (Phonopy), at the 16 wavevectors of a supercell of 32 atoms with 192 k-points, and long waves in every direction from the elastic constants under that stress. It misses instabilities at other wavevectors, and any that has healed by that strain. Wavevectors are in the conventional cell's reciprocal vectors. There is no spin–orbit coupling, zero-point motion or temperature.", "known_errors": "On the cases calculated so far, the main method missed its check against published measurements, most of them taken from abstracts or at second hand: a crystal's lowest limit in shear differed from the stress at an indenter's first pop-in by 38% (1.9 GPa) at the median of 22 crystals, and was the higher in 12, and the order was right in 83% of the pairs whose measurements differ by over 30%. In a sample of cases, a finer k-mesh with less smearing moved most peaks by under 1%, but several metals' by up to 7%. Where a curve pauses, the mesh can also decide whether that pause counts as the first peak, and so change the value severalfold. Single points in a second code, our DFT code, on the same structures gave most peak stresses within 2%, and all over 1 GPa within 6%. A metal's first slope is less certain than its peak. ", "doubts": ["Some of these results are doubtful; see the notes after them."], "peak_stress_GPa": {"r2SCAN": 5.49, "PBEsol": 5.69, "RPBE": 5.06}, "agreement": "The methods span 0.63 GPa, or 12% of their mean size.", "strain_at_the_peak_percent": {"r2SCAN": 26.2, "PBEsol": 27.0, "RPBE": 26.2}, "how_the_path_ends": {"r2SCAN, PBEsol and RPBE": "The stress passes through a smooth peak."}, "earlier_instability": "In r²SCAN no tested phonon or long wave is clearly unstable at a strain of 24.5%, where the stress is 96% of its highest.", "peak_stress_over_modulus_under_this_load_r2SCAN": 0.104, "unstrained_crystal": {"space_group": "Pm-3m (221)", "conventional_cell_to_which_the_indices_refer": {"r2SCAN": {"a_ang": 2.672}, "PBEsol": {"a_ang": 2.665}, "RPBE": {"a_ang": 2.72}}, "modulus_under_this_load_from_the_elastic_constants_r2SCAN_GPa": 53, "the_same_from_a_parabola_through_the_path's_first_three_points_r2SCAN_GPa": 55, "structure_r2SCAN": {"cell_ang": [[1.543, 1.091, 1.889], [-1.543, -1.091, 1.889], [1.543, -2.182, 0.0]], "atoms_ang": ["Cu 0.000 0.000 0.000", "Be 0.771 -1.091 1.889"]}}, "path_r2SCAN": {"columns": ["strain_percent", "stress_GPa", "energy_meV_per_atom", "volume_change_percent", "strain_along_z_percent", "the_Cu–Cu_bond_that_stretches_most_ang"], "rows": ["0.0 | 0.0 | 0.0 | 0.0 | 0.0 | 2.672", "1.4 | 0.73 | 0.3 | 0.0 | 0.0 | 2.693", "3.5 | 1.67 | 1.8 | 0.0 | 0.2 | 2.728", "7.0 | 3.0 | 6.8 | 0.2 | 0.5 | 2.79", "10.5 | 4.04 | 13.9 | 0.3 | 1.0 | 2.861", "12.2 | 4.14 | 17.9 | 0.5 | 1.4 | 2.902", "14.0 | 4.31 | 22.0 | 0.6 | 1.8 | 2.941", "17.5 | 4.86 | 30.9 | 0.9 | 2.2 | 3.015", "19.2 | 5.17 | 35.9 | 1.0 | 2.4 | 3.049", "20.1 | 5.17 | 38.4 | 1.1 | 2.5 | 3.067", "21.0 | 5.13 | 40.8 | 1.2 | 2.6 | 3.086", "24.5 | 5.28 | 50.7 | 1.5 | 3.0 | 3.158", "26.2 | 5.49 | 56.0 | 1.7 | 3.2 | 3.191", "28.0 | 5.34 | 61.2 | 1.8 | 3.4 | 3.222"]}, "tests_of_stability_r2SCAN": {"columns": ["strain_percent", "lowest_phonon", "stiffness_of_the_softest_long_wave_GPa"], "rows": ["24.5 | 0.74i THz at q = (0.5, 0, 0.5) | 11.7"]}, "path_PBEsol_strain_percent_and_stress_GPa": "0.0 0.0; 1.4 0.67; 3.5 1.56; 7.0 2.87; 10.5 3.86; 14.0 4.23; 17.5 4.77; 21.0 5.16; 24.5 5.38; 26.2 5.64; 27.0 5.69; 28.0 5.62; 31.5 5.03", "path_RPBE_strain_percent_and_stress_GPa": "0.0 0.0; 1.4 0.55; 3.5 1.38; 7.0 2.57; 10.5 3.43; 14.0 3.81; 17.5 4.32; 19.2 4.57; 20.1 4.6; 21.0 4.61; 24.5 4.89; 26.2 5.06; 28.0 4.94; 31.5 4.42", "at_the_highest_stress_r2SCAN": {"space_group": "P-1 (2)", "stresses_xx_yy_zz_yz_xz_xy_GPa_tension_positive": [0.01, 0.0, 0.03, -0.01, 5.49, 0.01], "bonds_in_the_cell_with_their_lengths_unstrained_and_here_ang": ["1 Cu–Cu: 2.67 to 3.19", "1 Be–Be: 2.67 to 3.19", "2 Cu–Be: 2.31 to 2.42", "2 Cu–Be: 2.31 to 2.37", "4 Cu–Be: 2.31 to 2.33", "1 Cu–Cu: 2.67 to 2.49", "1 Be–Be: 2.67 to 2.49", "1 Cu–Cu: 2.67 to 2.45", "1 Be–Be: 2.67 to 2.45"], "structure": {"cell_ang": [[2.187, 1.263, 1.951], [-1.195, -0.867, 1.951], [1.284, -2.131, 0.0]], "atoms_ang": ["Cu 0.000 0.000 0.000", "Be 1.138 -0.867 1.951"]}}, "notes_on_the_results": {"doubts": ["In r²SCAN the structure changes abruptly, or the stress dips, just past 19.2% strain and 5.17 GPa, so its highest stress may be another form's."]}, "run_times": ["r²SCAN relaxation of the crystal, in VASP (2 atoms): 91 s on 16 vCPUs (AMD EPYC).", "r²SCAN relaxations along the path, in VASP, 4 runs (2 atoms): 376 to 1,557 s each on 16 vCPUs (AMD EPYC).", "r²SCAN phonons and stiffness of the unstrained crystal, in VASP (32 atoms): 627 s on 32 vCPUs (AMD EPYC).", "r²SCAN phonons and stiffness of the strained crystal, in VASP (32 atoms): 3,479 s on 32 vCPUs (Intel Xeon).", "PBEsol relaxation of the crystal, in VASP (2 atoms): 21 s on 16 vCPUs (AMD EPYC).", "PBEsol relaxations along the path, in VASP, 2 runs (2 atoms): 537 to 1,295 s each on 16 vCPUs (AMD EPYC, Intel Xeon).", "RPBE relaxation of the crystal, in VASP (2 atoms): 22 s on 16 vCPUs (AMD EPYC).", "RPBE relaxations along the path, in VASP, 2 runs (2 atoms): 1,186 to 1,260 s each on 16 vCPUs (AMD EPYC, Intel Xeon)."]}